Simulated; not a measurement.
{"formula": "Mn3P2", "space_group": "C2/m", "property": "magnetic ground state among collinear orders", "method": {"name": "r²SCAN", "program": "dft", "known_error": "On metals of V to Ni other than oxides and halides in our tests, it told rightly whether a magnet has a net moment or is an antiferromagnet in 82 of 96, made strong magnets' net moments 14% too large on average, and gave moments to 13 of 22 that have no magnetic order. Its competing phases and elements may have used any of our builds. Put on one zero, their energies agreed within 0.13 meV per atom in nine of ten, but about one magnetic run in fifty ended in another state."}, "notes": ["The moments are spins alone, and a site's is that within a sphere whose radius is about 0.4 of its atom's shortest bond.", "A label such as Mn1 counts that element's sites, in the structure's order.", "Plain r²SCAN's moments in the antiferromagnetic metals that we tested were about right where the measured ones are large, but 1 to 2 μB too high where those are about 2 μB or less. Plain r²SCAN also gives moments, small or large, to many metals that have no magnetic order.", "r²SCAN's large moments on Mn made several metals' volumes over 5% too large in our tests."], "caution": "Some of these results are doubtful; see the notes after them.", "structure": {"cell": {"a": 12.542, "b": 3.351, "c": 8.842, "beta": 133.07}, "sites": [["Mn", "2a", 0, 0, 0], ["Mn", "2d", 0, 0.5, 0.5], ["Mn", "4i", 0.1216, 0, 0.4153], ["Mn", "4i", 0.2148, 0, 0.8372], ["P", "4i", 0.2507, 0, 0.3209], ["P", "4i", 0.4432, 0, 0.175]], "relaxed_in": "r²SCAN", "starting_structure": "a guess, made by putting other elements into another crystal's structure, and relaxing or resizing it with learned potentials"}, "values": {"magnetic_order": "antiferromagnetic", "kind_of_order_is_decided_in_this_method": true, "net_moment_μB_per_formula_unit": 0.0, "site_moments_μB": {"Mn1": [3.66, -3.66], "Mn2": [2.99, -2.99], "Mn3": [2.72, -2.72], "Mn4": [3.19, -3.19], "P1": [0.03, -0.03], "P2": [0.04, -0.04]}, "list_of_orders": [{"order": "the ground state's order (spins opposed in none of the Mn2–Mn3 pairs at 2.64 Å, all of the Mn4–Mn4 pairs at 2.76 Å, none of the Mn1–Mn3 pairs at 2.78 Å and none of the Mn2–Mn4 pairs at 2.80 Å)", "energy_meV_per_magnetic_atom": -75}, {"order": "spins opposed in none of the Mn2–Mn3 pairs at 2.64 Å, all of the Mn4–Mn4 pairs at 2.76 Å, all of the Mn1–Mn3 pairs at 2.78 Å and none of the Mn2–Mn4 pairs at 2.80 Å", "energy_meV_per_magnetic_atom": -71}, {"order": "spins opposed in none of the Mn2–Mn3 pairs at 2.64 Å, none of the Mn4–Mn4 pairs at 2.76 Å, all of the Mn1–Mn3 pairs at 2.78 Å and all of the Mn2–Mn4 pairs at 2.80 Å", "energy_meV_per_magnetic_atom": -40}, {"order": "spins opposed in all of the Mn2–Mn3 pairs at 2.64 Å, none of the Mn4–Mn4 pairs at 2.76 Å, all of the Mn1–Mn3 pairs at 2.78 Å and none of the Mn2–Mn4 pairs at 2.80 Å", "energy_meV_per_magnetic_atom": -3.3}, {"order": "parallel spins", "energy_meV_per_magnetic_atom": 0}]}, "ground_state": {"method": "r²SCAN", "program": "dft", "energy_above_hull_meV_per_atom": 0}, "notes_on_the_results": {"notes": ["By their coarse meshes of k-points, the list's energies can be several meV off.", "Spins are parallel out to 2.86 Å, and opposed in all of the Mn4–Mn4 pairs at 2.90 Å and in all of the Mn3–Mn3 pairs at 2.97 Å.", "This is the lowest state found from 42 collinear starts. The list's distances and energies, per Mn, are from rougher runs with fewer k-points, on the structure relaxed from parallel spins. With the two compared states relaxed and with the full k-points, this state lies 99 meV per Mn below parallel spins. The list leaves out further states, from −35 up."]}}